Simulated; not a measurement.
{"material": "Pa-3 SrN₂O₆(100) on R-3 MgTiO₃(10-14)", "family": "junctions of semiconductors and insulators", "design": {"substrate": "MgTiO3", "film": "SrN2O6", "fit": 1}, "method": "One abrupt interface between two stoichiometric slabs in vacuum, at 0 K, with the film strained to the substrate. Indices are on the axes of each space group's standard setting. Each crystal was relaxed beforehand in r²SCAN+rVV10 in VASP. The learned potential PET-MAD ranked its faces and endings, and with D3 chose the arrangement, and but for magnetic metals and some other magnets set the film's thinning and inner displacements and each slab's far face, which DFT holds as they are. r²SCAN+rVV10 in our DFT code (PAW, 480 eV, dipole correction) relaxed up to 6 Å on each side of the interface, and the same atoms of each slab alone, for up to three pairs of endings. The values are those of the pair with the highest work of separation less the cost of its two cuts, which is the potential's less what the bare slabs gain in DFT. Band edges are those of the unstrained bulk crystals in HSE06, plus any spin–orbit shift from r²SCAN in VASP, lined up by the atoms' potentials in each slab's middle, and followed to the interface along any field there.", "check_against_measurements": {"summary": "The valence offsets were compared with published measurements on 103 pairs, whatever face was measured, and the conduction offsets on 40, many of them derived from measured gaps. They were 0.91 and 0.93 eV off (root mean square). Half of the valence offsets were within 0.38 eV, but 19 missed by over 1 eV, and the worst by 3.9 eV. Sorted afterwards, those with a face that is said to be made neutral by a partly filled plane, or with a warning of a field, did no better than predicting no change, and those with a gap of over 6 eV were about 1.2 eV off. The work and the dipole are unchecked. About a fifth of the library was added after this comparison: most of its magnets, ordered alloys and semimetals, every crystal of over 24 atoms, and those with Pr, Nd or a noble gas.", "properties": {"valence offset": {"bar": "missed, with a mean error in a change of 0.92 eV, against a bar of 0.35 and 1.76 for predicting no change", "least_change_taken_as_resolved": "0.95 eV"}, "conduction offset": {"bar": "missed, with a mean error in a change of 0.70 eV, against a bar of 0.35 and 1.42 for predicting no change", "least_change_taken_as_resolved": "0.95 eV"}}}, "known_limit": "Our DFT code often warns that a k-mesh, which is shifted off Γ, lacks the crystal's symmetry. For 107 bulk crystals with that warning, the HSE06 gaps were within 0.1 eV of VASP's. Its effect on the slabs is untested.", "warnings": ["Only those faces of SrN₂O₆ that have small cells were tried, so it may have one of lower energy.", "Nothing tests how far the two crystals would react in time, or whether this interface could be grown. Other faces, endings or oxygen contents can give very different values."], "caution": "Some of these results are doubtful; see the notes after them.", "substrate": {"formula": "MgTiO3", "space_group": "R-3", "lattice_lengths_A": [5.045, 5.045, 13.805], "face": "(10-14)", "cells_in_the_ending": 1, "outer_planes_before_relaxing": "O, O₂ at 0.7 Å, MgTi at 1.1 Å, MgTi at 1.5 Å (the cut goes through a plane of O₂, and leaves it partly filled, with O)", "on_the_relaxed_bare_face": "each element's outermost atom lies at a depth of 0.0 Å for O, 1.0 Å for Ti and 1.1 Å for Mg", "hse06_gap_eV": 5.27, "r2scan_rvv10_gap_without_spin_orbit_coupling_eV": 4.02, "spin_orbit_coupling_included": false, "bare_ionisation_energy_eV": 8.41, "bare_electron_affinity_eV": 3.14}, "film": {"formula": "SrN2O6", "space_group": "Pa-3", "lattice_lengths_A": [7.684, 7.684, 7.684], "face": "(100)", "cells_in_the_ending": 1, "outer_planes_before_relaxing": "O₄, N₂ at 0.5 Å, Sr₂O₂ at 1.7 Å, O₂ at 1.9 Å", "on_the_relaxed_bare_face": "each element's outermost atom lies at a depth of 0.0 Å for O, 0.6 Å for N and 2.0 Å for Sr", "note": "The lattice lengths are the unstrained crystal's, and the bare levels the strained film's.", "hse06_gap_eV": 5.78, "r2scan_rvv10_gap_without_spin_orbit_coupling_eV": 4.31, "spin_orbit_coupling_included": true, "bare_ionisation_energy_eV": 9.75, "bare_electron_affinity_eV": 3.96}, "fit": "2 cells of SrN₂O₆(100) on 3 of MgTiO₃(10-14), with [010] along [20-2-1], in 112.3 Å² and 390 atoms; the film is strained by −1.5% and −3.4% in the plane and +4.6% along its normal", "values": {"valence_offset_eV": -0.96, "conduction_offset_eV": -0.45, "work_of_separation_J_per_m2": 0.67, "shortest_distance_across_A": 2.09, "interface_dipole_eV": 0.38, "alignment": "staggered (type II), with the lower conduction edge in SrN₂O₆ and the higher valence edge in MgTiO₃"}, "standard_errors": {}, "definitions": {"valence_offset_eV": "The film's valence edge less the substrate's.", "conduction_offset_eV": "The film's conduction edge less the substrate's.", "work_of_separation_J_per_m2": "The energy to part the interface into two relaxed slabs, with the film still strained.", "shortest_distance_across_A": "The shortest distance between an atom of the substrate and one of the film.", "interface_dipole_eV": "How far joining raises the film's levels against the substrate's, from where a common vacuum level puts them."}, "search": ["the learned potential PET-MAD, with D3's dispersion, relaxed 32 placings, and has a work of separation of 0.71 J/m² for this one", "MgTiO₃ ends, before relaxing and in one cell of its face, in O, O₂ at 0.7 Å, MgTi at 1.1 Å, MgTi at 1.5 Å (the cut goes through a plane of O₂, and leaves it partly filled, with O)", "SrN₂O₆ ends, before relaxing and in one cell of its face, in O₄, N₂ at 0.5 Å, Sr₂O₂ at 1.7 Å, O₂ at 1.9 Å"], "other_endings": [], "bonding": "shortest distance across 2.09 Å (O–Mg, the film's atom first); contacts within 1.17 times their covalent radii and 0.7 Å of both atoms' shortest: O–Mg 6.2 per nm² at 2.09–2.36 Å, O–Ti 0.9 per nm² at 2.54 Å, Sr–O 3.6 per nm² at 2.56–2.73 Å, Sr–Ti 0.9 per nm² at 3.95 Å", "structure": {"cell_A": [[0.0, 7.423, 0.0], [-15.134, 0.0, 0.0], [0.0, 0.0, 53.76]], "symbols": "O O O Mg Ti Ti Mg O O O O O O Mg Ti Ti Mg O O O O O O Mg Ti Ti Mg O O O O O O Mg Ti Ti Mg O O O O O O Mg Ti Ti Mg O O O O O O Mg Ti Ti Mg O O O O O O Mg Ti Ti Mg O O O O O O Mg Ti Ti Mg O O O O O O Mg Ti Ti Mg O O O O O O Mg Ti Ti Mg O O O O O O Mg Ti Ti Mg O O O O O O Mg Ti Ti Mg O O O O O O Mg Ti Ti Mg O O O O O O Mg Ti Ti Mg O O O O O O Mg Ti Ti Mg O O O O O O Mg Ti Ti Mg O O O O O O Mg Ti Ti Mg O O O O O O Mg Ti Ti Mg O O O O O O Mg Ti Ti Mg O O O O O O Mg Ti Ti Mg O O O O O O Mg Ti Ti Mg O O O O O O O N N O O Sr Sr O O N N O O O O O O O O N N O O Sr Sr O O N N O O O O O O O O N N O O Sr Sr O O N N O O O O O O O O N N O O Sr Sr O O N N O O O O O O O O N N O O Sr Sr O O N N O O O O O O O O N N O O Sr Sr O O N N O O O O O O O O N N O O Sr Sr O O N N O O O O O O O O N N O O Sr Sr O O N N O O O O O O O O N N O O Sr Sr O O N N O O O O O O O O N N O O Sr Sr O O N N O O O O", "substrate_atoms": 210, "positions_from_the_learned_potential_A": [[-8.58, 0.13, 7.31], [-9.47, 4.9, 7.99], [-5.86, 1.17, 7.96], [-10.0, 2.91, 8.43], [-4.89, 6.67, 8.29], [-7.49, 0.72, 8.61], [-7.67, 4.56, 8.88], [-6.7, 6.3, 8.93], [-8.16, 2.53, 8.99], [-9.09, 7.2, 9.81], [-6.03, 3.64, 9.96], [-6.85, 0.96, 10.69], [-8.41, 4.57, 10.76], [-7.55, 6.42, 11.0], [-7.55, 2.63, 11.0], [-10.09, 4.19, 11.45], [-5.03, 0.45, 11.45], [-9.24, 2.29, 11.72], [-5.74, 5.88, 11.78], [-6.57, 3.23, 12.49], [-8.55, 7.03, 12.67], [-9.39, 4.38, 13.4], [-5.89, 0.55, 13.42], [-10.09, 2.38, 13.72], [-5.04, 6.08, 13.73], [-7.57, 0.18, 14.15], [-7.57, 3.89, 14.16], [-6.73, 5.71, 14.46], [-8.26, 1.89, 14.47], [-9.11, 6.66, 15.21], [-6.03, 3.03, 15.38], [-6.87, 0.38, 16.11], [-8.41, 3.98, 16.13], [-7.57, 5.8, 16.43], [-7.57, 2.09, 16.44], [-10.09, 3.61, 16.86], [-5.04, 7.31, 16.87], [-9.25, 1.72, 17.17], [-5.74, 5.31, 17.18], [-6.58, 2.67, 17.92], [-8.55, 6.46, 18.09], [-9.39, 3.81, 18.82], [-5.89, 7.4, 18.83], [-10.09, 1.81, 19.14], [-5.04, 5.51, 19.14], [-7.57, 7.04, 19.57], [-7.57, 3.32, 19.57], [-6.73, 5.15, 19.88], [-8.26, 1.32, 19.89], [-9.11, 6.08, 20.61], [-6.04, 2.46, 20.81], [-6.88, 7.23, 21.5], [-8.42, 3.4, 21.54], [-7.57, 5.23, 21.83], [-7.57, 1.52, 21.86], [-10.09, 3.06, 22.29], [-5.07, 6.72, 22.27], [-9.25, 1.14, 22.56], [-5.76, 4.73, 22.6], [-6.6, 2.06, 23.36], [-8.54, 5.9, 23.46], [-9.42, 3.23, 24.25], [-5.93, 6.8, 24.24], [-10.09, 1.21, 24.47], [-5.11, 4.98, 24.61], [-7.68, 6.45, 24.96], [-7.63, 2.74, 24.99], [-6.68, 4.54, 25.47], [-8.33, 0.7, 25.31], [-9.1, 5.63, 25.98], [-3.53, 0.13, 7.31], [-4.42, 4.9, 7.99], [-0.81, 1.17, 7.96], [-4.96, 2.91, 8.43], [-14.98, 6.67, 8.29], [-2.44, 0.72, 8.61], [-2.63, 4.56, 8.88], [-1.66, 6.3, 8.93], [-3.11, 2.53, 8.99], [-4.04, 7.2, 9.81], [-0.99, 3.64, 9.96], [-1.81, 0.96, 10.69], [-3.36, 4.57, 10.76], [-2.5, 6.42, 11.0], [-2.5, 2.63, 11.0], [-5.04, 4.19, 11.45], [-15.12, 0.45, 11.45], [-4.19, 2.29, 11.72], [-0.7, 5.88, 11.78], [-1.53, 3.23, 12.49], [-3.51, 7.03, 12.67], [-4.35, 4.38, 13.4], [-0.84, 0.55, 13.42], [-5.04, 2.38, 13.72], [-0.0, 6.08, 13.73], [-2.52, 0.18, 14.15], [-2.52, 3.89, 14.16], [-1.68, 5.71, 14.46], [-3.22, 1.89, 14.47], [-4.06, 6.66, 15.21], [-0.98, 3.03, 15.38], [-1.83, 0.38, 16.11], [-3.36, 3.98, 16.13], [-2.52, 5.8, 16.43], [-2.52, 2.09, 16.44], [-5.04, 3.61, 16.86], [-0.0, 7.31, 16.87], [-4.2, 1.72, 17.17], [-0.7, 5.31, 17.18], [-1.54, 2.67, 17.92], [-3.51, 6.46, 18.09], [-4.35, 3.81, 18.82], [-0.84, 7.4, 18.83], [-5.04, 1.81, 19.14], [-0.0, 5.51, 19.14], [-2.52, 7.04, 19.57], [-2.52, 3.32, 19.57], [-1.68, 5.15, 19.88], [-3.22, 1.32, 19.89], [-4.07, 6.09, 20.6], [-1.0, 2.46, 20.8], [-1.83, 7.23, 21.51], [-3.38, 3.4, 21.55], [-2.52, 5.23, 21.82], [-2.51, 1.52, 21.86], [-5.04, 3.05, 22.3], [-0.01, 6.7, 22.28], [-4.2, 1.13, 22.56], [-0.7, 4.73, 22.58], [-1.55, 2.08, 23.36], [-3.52, 5.93, 23.42], [-4.4, 3.21, 24.25], [-0.84, 6.78, 24.27], [-4.95, 1.15, 24.5], [-0.05, 4.95, 24.62], [-2.64, 6.44, 24.91], [-2.59, 2.79, 24.99], [-1.68, 4.57, 25.29], [-3.12, 0.75, 25.32], [-4.05, 5.63, 25.9], [-13.62, 0.13, 7.31], [-14.51, 4.9, 7.99], [-10.9, 1.17, 7.96], [-15.05, 2.91, 8.43], [-9.93, 6.67, 8.29], [-12.53, 0.72, 8.61], [-12.72, 4.56, 8.88], [-11.75, 6.3, 8.93], [-13.2, 2.53, 8.99], [-14.13, 7.2, 9.81], [-11.08, 3.64, 9.96], [-11.9, 0.96, 10.69], [-13.45, 4.57, 10.76], [-12.59, 6.42, 11.0], [-12.59, 2.63, 11.0], [-15.13, 4.19, 11.45], [-10.08, 0.45, 11.45], [-14.28, 2.29, 11.72], [-10.79, 5.88, 11.78], [-11.62, 3.23, 12.49], [-13.6, 7.03, 12.67], [-14.44, 4.38, 13.4], [-10.93, 0.55, 13.42], [-15.13, 2.38, 13.72], [-10.09, 6.08, 13.73], [-12.61, 0.18, 14.15], [-12.61, 3.89, 14.16], [-11.77, 5.71, 14.46], [-13.31, 1.89, 14.47], [-14.15, 6.66, 15.21], [-11.07, 3.03, 15.38], [-11.91, 0.38, 16.11], [-13.45, 3.98, 16.13], [-12.61, 5.8, 16.43], [-12.61, 2.09, 16.44], [-15.13, 3.61, 16.86], [-10.09, 7.31, 16.87], [-14.29, 1.72, 17.17], [-10.79, 5.31, 17.18], [-11.63, 2.67, 17.92], [-13.6, 6.46, 18.09], [-14.44, 3.81, 18.82], [-10.93, 7.4, 18.83], [-15.13, 1.81, 19.14], [-10.09, 5.51, 19.14], [-12.61, 7.04, 19.57], [-12.61, 3.32, 19.57], [-11.77, 5.15, 19.88], [-13.31, 1.32, 19.89], [-14.15, 6.08, 20.6], [-11.07, 2.47, 20.81], [-11.91, 7.24, 21.51], [-13.45, 3.4, 21.54], [-12.6, 5.22, 21.83], [-12.61, 1.52, 21.86], [-15.13, 3.06, 22.29], [-10.1, 6.72, 22.29], [-14.29, 1.12, 22.52], [-10.78, 4.75, 22.6], [-11.63, 2.09, 23.35], [-13.6, 5.87, 23.45], [-14.48, 3.19, 24.23], [-10.94, 6.8, 24.31], [-15.07, 1.15, 24.43], [-10.15, 4.98, 24.62], [-12.73, 6.41, 24.94], [-12.69, 2.69, 25.02], [-11.75, 4.51, 25.33], [-13.23, 0.68, 25.17], [-14.07, 5.47, 26.0], [-1.63, 5.87, 46.39], [-5.33, 5.67, 46.45], [-0.34, 4.13, 46.17], [-4.09, 0.03, 46.21], [-4.52, 6.36, 45.82], [-0.76, 5.22, 45.78], [-4.09, 5.91, 44.69], [-0.27, 5.73, 44.71], [-13.46, 3.99, 44.46], [-2.11, 0.18, 44.42], [-14.95, 1.68, 44.43], [-3.57, 2.45, 44.45], [-14.57, 1.29, 43.3], [-3.2, 2.88, 43.33], [-3.81, 3.81, 42.78], [-0.07, 0.4, 42.7], [-2.21, 2.37, 42.76], [-13.56, 1.78, 42.77], [-13.61, 5.56, 42.31], [-2.22, 6.04, 42.21], [-3.8, 0.09, 42.2], [-0.03, 4.05, 42.27], [-3.27, 6.51, 41.7], [-14.55, 4.99, 41.73], [-3.77, 5.97, 40.69], [-14.88, 5.37, 40.58], [-2.11, 3.95, 40.48], [-13.46, 0.23, 40.48], [-0.44, 1.93, 40.27], [-4.48, 2.53, 40.39], [-0.93, 1.37, 39.24], [-4.72, 2.83, 39.18], [-0.39, 0.36, 38.76], [-4.04, 3.72, 38.62], [-5.64, 2.23, 38.57], [-1.95, 1.82, 38.68], [-1.95, 5.52, 38.26], [-5.64, 5.94, 38.38], [-0.38, 4.09, 38.19], [-4.04, 0.02, 38.33], [-4.72, 6.55, 37.77], [-0.92, 5.09, 37.7], [-4.47, 6.25, 36.56], [-0.44, 5.65, 36.67], [-13.46, 3.95, 36.47], [-2.11, 0.24, 36.47], [-14.87, 1.64, 36.37], [-3.78, 2.25, 36.26], [-14.64, 1.34, 35.17], [-3.3, 2.81, 35.23], [-3.84, 3.81, 34.74], [-0.18, 0.46, 34.6], [-2.27, 2.38, 34.67], [-13.72, 1.94, 34.56], [-13.72, 5.67, 34.36], [-2.28, 6.08, 34.26], [-3.82, 0.11, 34.16], [-0.18, 4.18, 34.31], [-3.29, 6.52, 33.69], [-14.64, 5.07, 33.75], [-3.77, 5.97, 32.66], [-14.88, 5.37, 32.54], [-2.11, 3.95, 32.45], [-13.46, 0.23, 32.44], [-0.37, 1.97, 32.28], [-4.36, 2.42, 32.2], [-0.93, 1.36, 31.36], [-4.73, 2.87, 31.08], [-0.46, 0.27, 30.94], [-4.04, 3.75, 30.52], [-5.78, 2.46, 30.56], [-1.97, 1.82, 30.84], [-1.86, 5.34, 30.23], [-5.76, 5.87, 30.21], [-0.16, 4.02, 30.0], [-4.2, 7.35, 30.38], [-4.75, 6.41, 29.76], [-0.85, 4.95, 29.59], [-4.25, 6.03, 28.66], [-0.58, 5.52, 28.5], [-13.29, 4.49, 28.3], [-2.11, 0.13, 28.82], [-14.81, 1.12, 28.37], [-4.02, 1.86, 28.46], [-14.77, 1.63, 27.25], [-3.23, 2.59, 27.82], [-3.67, 3.33, 26.92], [-0.51, 1.31, 26.4], [-2.02, 2.58, 28.09], [-13.92, 2.51, 26.98], [-9.2, 5.87, 46.39], [-12.89, 5.67, 46.45], [-7.9, 4.13, 46.17], [-11.66, 0.03, 46.21], [-12.08, 6.36, 45.82], [-8.33, 5.22, 45.78], [-11.65, 5.91, 44.69], [-7.83, 5.73, 44.71], [-5.89, 3.99, 44.46], [-9.68, 0.18, 44.42], [-7.38, 1.68, 44.43], [-11.13, 2.45, 44.45], [-7.0, 1.29, 43.3], [-10.76, 2.88, 43.33], [-11.37, 3.81, 42.78], [-7.64, 0.4, 42.7], [-9.78, 2.37, 42.76], [-5.99, 1.78, 42.77], [-6.04, 5.56, 42.31], [-9.78, 6.04, 42.21], [-11.37, 0.09, 42.2], [-7.59, 4.05, 42.27], [-10.83, 6.51, 41.7], [-6.98, 4.99, 41.73], [-11.34, 5.97, 40.69], [-7.32, 5.37, 40.58], [-9.68, 3.95, 40.48], [-5.89, 0.23, 40.48], [-8.01, 1.93, 40.27], [-12.04, 2.53, 40.39], [-8.49, 1.37, 39.24], [-12.29, 2.83, 39.18], [-7.96, 0.36, 38.76], [-11.61, 3.72, 38.62], [-13.21, 2.23, 38.57], [-9.51, 1.82, 38.68], [-9.51, 5.52, 38.26], [-13.21, 5.94, 38.38], [-7.95, 4.09, 38.19], [-11.61, 0.02, 38.33], [-12.29, 6.55, 37.77], [-8.49, 5.09, 37.7], [-12.04, 6.25, 36.56], [-8.01, 5.65, 36.67], [-5.89, 3.95, 36.47], [-9.68, 0.24, 36.47], [-7.3, 1.64, 36.37], [-11.35, 2.25, 36.26], [-7.07, 1.34, 35.17], [-10.86, 2.81, 35.23], [-11.4, 3.81, 34.74], [-7.75, 0.46, 34.6], [-9.84, 2.38, 34.67], [-6.16, 1.94, 34.56], [-6.16, 5.67, 34.36], [-9.85, 6.08, 34.26], [-11.39, 0.11, 34.16], [-7.75, 4.18, 34.31], [-10.86, 6.52, 33.69], [-7.07, 5.07, 33.75], [-11.34, 5.97, 32.66], [-7.32, 5.37, 32.54], [-9.68, 3.95, 32.45], [-5.89, 0.23, 32.44], [-8.32, 1.77, 31.99], [-11.71, 2.26, 32.08], [-8.44, 1.21, 30.86], [-12.28, 2.78, 31.08], [-7.71, 0.24, 30.59], [-11.78, 3.82, 30.57], [-13.28, 2.27, 30.58], [-9.27, 1.62, 30.04], [-9.61, 5.65, 29.99], [-12.94, 6.67, 29.74], [-8.16, 4.06, 30.22], [-11.49, 0.75, 29.2], [-12.09, 7.15, 28.95], [-8.6, 5.03, 29.6], [-11.8, 6.5, 27.88], [-8.02, 5.39, 28.54], [-5.9, 4.02, 28.21], [-9.28, 0.0, 27.84], [-6.93, 1.52, 28.16], [-10.93, 1.96, 26.38], [-6.46, 0.99, 27.15], [-10.29, 2.81, 27.13], [-10.91, 3.59, 27.84], [-6.47, 7.18, 27.02], [-9.05, 2.76, 27.14], [-5.99, 1.75, 26.25]], "relaxed_positions_A": [[-8.58, 0.13, 7.31], [-9.47, 4.9, 7.99], [-5.86, 1.17, 7.96], [-10.0, 2.91, 8.43], [-4.89, 6.67, 8.29], [-7.49, 0.72, 8.61], [-7.67, 4.56, 8.88], [-6.7, 6.3, 8.93], [-8.16, 2.53, 8.99], [-9.09, 7.2, 9.81], [-6.03, 3.64, 9.96], [-6.85, 0.96, 10.69], [-8.41, 4.57, 10.76], [-7.55, 6.42, 11.0], [-7.55, 2.63, 11.0], [-10.09, 4.19, 11.45], [-5.03, 0.45, 11.45], [-9.24, 2.29, 11.72], [-5.74, 5.88, 11.78], [-6.57, 3.23, 12.49], [-8.55, 7.03, 12.67], [-9.39, 4.38, 13.4], [-5.89, 0.55, 13.42], [-10.09, 2.38, 13.72], [-5.04, 6.08, 13.73], [-7.57, 0.18, 14.15], [-7.57, 3.89, 14.16], [-6.73, 5.71, 14.46], [-8.26, 1.89, 14.47], [-9.11, 6.66, 15.21], [-6.03, 3.03, 15.38], [-6.87, 0.38, 16.11], [-8.41, 3.98, 16.13], [-7.57, 5.8, 16.43], [-7.57, 2.09, 16.44], [-10.09, 3.61, 16.86], [-5.04, 7.31, 16.87], [-9.25, 1.72, 17.17], [-5.74, 5.31, 17.18], [-6.58, 2.67, 17.92], [-8.55, 6.46, 18.09], [-9.39, 3.81, 18.82], [-5.89, 7.4, 18.83], [-10.09, 1.81, 19.14], [-5.04, 5.51, 19.14], [-7.57, 7.04, 19.57], [-7.57, 3.32, 19.57], [-6.73, 5.15, 19.88], [-8.26, 1.32, 19.89], [-9.11, 6.09, 20.62], [-6.03, 2.46, 20.82], [-6.88, 7.24, 21.52], [-8.42, 3.41, 21.56], [-7.57, 5.23, 21.83], [-7.57, 1.51, 21.86], [-10.09, 3.07, 22.31], [-5.07, 6.73, 22.26], [-9.25, 1.14, 22.58], [-5.76, 4.73, 22.61], [-6.6, 2.06, 23.36], [-8.54, 5.89, 23.48], [-9.41, 3.24, 24.28], [-5.93, 6.8, 24.25], [-10.08, 1.21, 24.48], [-5.11, 4.98, 24.61], [-7.68, 6.45, 24.96], [-7.62, 2.74, 24.97], [-6.68, 4.53, 25.5], [-8.33, 0.71, 25.35], [-9.09, 5.62, 26.01], [-3.53, 0.13, 7.31], [-4.42, 4.9, 7.99], [-0.81, 1.17, 7.96], [-4.96, 2.91, 8.43], [-14.98, 6.67, 8.29], [-2.44, 0.72, 8.61], [-2.63, 4.56, 8.88], [-1.66, 6.3, 8.93], [-3.11, 2.53, 8.99], [-4.04, 7.2, 9.81], [-0.99, 3.64, 9.96], [-1.81, 0.96, 10.69], [-3.36, 4.57, 10.76], [-2.5, 6.42, 11.0], [-2.5, 2.63, 11.0], [-5.04, 4.19, 11.45], [-15.12, 0.45, 11.45], [-4.19, 2.29, 11.72], [-0.7, 5.88, 11.78], [-1.53, 3.23, 12.49], [-3.51, 7.03, 12.67], [-4.35, 4.38, 13.4], [-0.84, 0.55, 13.42], [-5.04, 2.38, 13.72], [0.0, 6.08, 13.73], [-2.52, 0.18, 14.15], [-2.52, 3.89, 14.16], [-1.68, 5.71, 14.46], [-3.22, 1.89, 14.47], [-4.06, 6.66, 15.21], [-0.98, 3.03, 15.38], [-1.83, 0.38, 16.11], [-3.36, 3.98, 16.13], [-2.52, 5.8, 16.43], [-2.52, 2.09, 16.44], [-5.04, 3.61, 16.86], [0.0, 7.31, 16.87], [-4.2, 1.72, 17.17], [-0.7, 5.31, 17.18], [-1.54, 2.67, 17.92], [-3.51, 6.46, 18.09], [-4.35, 3.81, 18.82], [-0.84, 7.4, 18.83], [-5.04, 1.81, 19.14], [0.0, 5.51, 19.14], [-2.52, 7.04, 19.57], [-2.52, 3.32, 19.57], [-1.68, 5.15, 19.88], [-3.22, 1.32, 19.89], [-4.06, 6.09, 20.61], [-0.99, 2.47, 20.82], [-1.82, 7.24, 21.52], [-3.38, 3.4, 21.56], [-2.52, 5.23, 21.82], [-2.51, 1.52, 21.86], [-5.05, 3.04, 22.31], [-0.01, 6.7, 22.28], [-4.2, 1.14, 22.58], [-0.71, 4.74, 22.6], [-1.55, 2.08, 23.37], [-3.52, 5.92, 23.42], [-4.41, 3.22, 24.26], [-0.84, 6.79, 24.28], [-4.94, 1.15, 24.51], [-0.05, 4.96, 24.64], [-2.63, 6.44, 24.91], [-2.6, 2.81, 24.98], [-1.68, 4.59, 25.31], [-3.11, 0.75, 25.35], [-4.05, 5.61, 25.91], [-13.62, 0.13, 7.31], [-14.51, 4.9, 7.99], [-10.9, 1.17, 7.96], [-15.05, 2.91, 8.43], [-9.93, 6.67, 8.29], [-12.53, 0.72, 8.61], [-12.72, 4.56, 8.88], [-11.75, 6.3, 8.93], [-13.2, 2.53, 8.99], [-14.13, 7.2, 9.81], [-11.08, 3.64, 9.96], [-11.9, 0.96, 10.69], [-13.45, 4.57, 10.76], [-12.59, 6.42, 11.0], [-12.59, 2.63, 11.0], [-15.13, 4.19, 11.45], [-10.08, 0.45, 11.45], [-14.28, 2.29, 11.72], [-10.79, 5.88, 11.78], [-11.62, 3.23, 12.49], [-13.6, 7.03, 12.67], [-14.44, 4.38, 13.4], [-10.93, 0.55, 13.42], [-15.13, 2.38, 13.72], [-10.09, 6.08, 13.73], [-12.61, 0.18, 14.15], [-12.61, 3.89, 14.16], [-11.77, 5.71, 14.46], [-13.31, 1.89, 14.47], [-14.15, 6.66, 15.21], [-11.07, 3.03, 15.38], [-11.91, 0.38, 16.11], [-13.45, 3.98, 16.13], [-12.61, 5.8, 16.43], [-12.61, 2.09, 16.44], [-15.13, 3.61, 16.86], [-10.09, 7.31, 16.87], [-14.29, 1.72, 17.17], [-10.79, 5.31, 17.18], [-11.63, 2.67, 17.92], [-13.6, 6.46, 18.09], [-14.44, 3.81, 18.82], [-10.93, 7.4, 18.83], [-15.13, 1.81, 19.14], [-10.09, 5.51, 19.14], [-12.61, 7.04, 19.57], [-12.61, 3.32, 19.57], [-11.77, 5.15, 19.88], [-13.31, 1.32, 19.89], [-14.15, 6.08, 20.61], [-11.07, 2.47, 20.82], [-11.91, 7.24, 21.53], [-13.46, 3.4, 21.56], [-12.6, 5.23, 21.83], [-12.61, 1.51, 21.86], [-15.13, 3.06, 22.3], [-10.1, 6.72, 22.29], [-14.3, 1.13, 22.54], [-10.79, 4.75, 22.63], [-11.63, 2.09, 23.36], [-13.6, 5.87, 23.47], [-14.48, 3.2, 24.26], [-10.93, 6.8, 24.34], [-15.07, 1.15, 24.44], [-10.16, 4.98, 24.66], [-12.73, 6.42, 24.96], [-12.68, 2.7, 25.02], [-11.75, 4.52, 25.39], [-13.23, 0.69, 25.18], [-14.08, 5.5, 26.02], [-1.59, 5.8, 46.27], [-5.29, 5.61, 46.33], [-0.3, 4.07, 46.05], [-4.05, -0.03, 46.09], [-4.48, 6.3, 45.7], [-0.72, 5.16, 45.67], [-4.05, 5.84, 44.57], [-0.23, 5.67, 44.6], [-13.42, 3.92, 44.34], [-2.08, 0.11, 44.3], [-14.91, 1.62, 44.31], [-3.53, 2.39, 44.33], [-14.53, 1.23, 43.18], [-3.16, 2.82, 43.22], [-3.77, 3.75, 42.66], [-0.03, 0.34, 42.58], [-2.17, 2.3, 42.64], [-13.52, 1.72, 42.66], [-13.57, 5.49, 42.2], [-2.18, 5.98, 42.09], [-3.77, 0.03, 42.09], [0.01, 3.99, 42.16], [-3.23, 6.44, 41.59], [-14.51, 4.93, 41.61], [-3.74, 5.91, 40.58], [-14.84, 5.31, 40.46], [-2.07, 3.89, 40.37], [-13.42, 0.17, 40.37], [-0.4, 1.87, 40.15], [-4.44, 2.47, 40.27], [-0.89, 1.31, 39.12], [-4.68, 2.77, 39.07], [-0.35, 0.3, 38.65], [-4.0, 3.66, 38.51], [-5.6, 2.17, 38.46], [-1.91, 1.76, 38.56], [-1.91, 5.46, 38.14], [-5.6, 5.88, 38.26], [-0.34, 4.03, 38.08], [-4.0, -0.05, 38.21], [-4.68, 6.48, 37.65], [-0.88, 5.03, 37.58], [-4.43, 6.19, 36.45], [-0.4, 5.58, 36.55], [-13.42, 3.88, 36.35], [-2.07, 0.18, 36.35], [-14.83, 1.58, 36.26], [-3.74, 2.19, 36.14], [-14.6, 1.28, 35.06], [-3.26, 2.75, 35.11], [-3.8, 3.75, 34.62], [-0.14, 0.39, 34.49], [-2.23, 2.32, 34.56], [-13.68, 1.88, 34.44], [-13.68, 5.61, 34.24], [-2.24, 6.02, 34.14], [-3.79, 0.05, 34.04], [-0.14, 4.12, 34.19], [-3.25, 6.46, 33.57], [-14.6, 5.01, 33.63], [-3.74, 5.91, 32.54], [-14.84, 5.31, 32.43], [-2.07, 3.89, 32.33], [-13.42, 0.17, 32.33], [-0.36, 1.88, 32.2], [-4.32, 2.37, 32.16], [-0.92, 1.27, 31.27], [-4.71, 2.83, 31.05], [-0.44, 0.18, 30.86], [-4.04, 3.72, 30.49], [-5.75, 2.39, 30.53], [-1.97, 1.71, 30.77], [-1.87, 5.31, 30.15], [-5.73, 5.86, 30.13], [-0.16, 3.97, 29.96], [-4.13, 7.32, 30.3], [-4.7, 6.39, 29.69], [-0.85, 4.91, 29.54], [-4.2, 5.98, 28.6], [-0.52, 5.5, 28.46], [-13.26, 4.5, 28.24], [-2.08, 0.09, 28.67], [-14.75, 1.07, 28.4], [-3.99, 1.84, 28.42], [-14.77, 1.6, 27.29], [-3.18, 2.6, 27.83], [-3.6, 3.34, 26.91], [-0.51, 1.23, 26.45], [-1.98, 2.61, 28.13], [-13.96, 2.5, 26.99], [-9.16, 5.8, 46.27], [-12.86, 5.61, 46.33], [-7.86, 4.07, 46.05], [-11.62, -0.03, 46.09], [-12.04, 6.3, 45.7], [-8.29, 5.16, 45.67], [-11.62, 5.84, 44.57], [-7.79, 5.67, 44.6], [-5.85, 3.92, 44.34], [-9.64, 0.11, 44.3], [-7.34, 1.62, 44.31], [-11.1, 2.39, 44.33], [-6.96, 1.23, 43.18], [-10.73, 2.82, 43.22], [-11.34, 3.75, 42.66], [-7.6, 0.34, 42.58], [-9.74, 2.3, 42.64], [-5.95, 1.72, 42.66], [-6.0, 5.49, 42.2], [-9.75, 5.98, 42.09], [-11.33, 0.03, 42.09], [-7.56, 3.99, 42.16], [-10.8, 6.44, 41.59], [-6.94, 4.93, 41.61], [-11.3, 5.91, 40.58], [-7.28, 5.31, 40.46], [-9.64, 3.89, 40.37], [-5.86, 0.17, 40.37], [-7.97, 1.87, 40.15], [-12.0, 2.47, 40.27], [-8.46, 1.31, 39.12], [-12.25, 2.77, 39.07], [-7.92, 0.3, 38.65], [-11.57, 3.66, 38.51], [-13.17, 2.17, 38.46], [-9.47, 1.76, 38.56], [-9.48, 5.46, 38.14], [-13.17, 5.88, 38.26], [-7.91, 4.03, 38.08], [-11.57, -0.05, 38.21], [-12.25, 6.48, 37.65], [-8.45, 5.03, 37.58], [-12.0, 6.19, 36.45], [-7.97, 5.58, 36.55], [-5.85, 3.88, 36.35], [-9.64, 0.18, 36.35], [-7.26, 1.58, 36.26], [-11.31, 2.19, 36.14], [-7.03, 1.28, 35.06], [-10.82, 2.75, 35.11], [-11.36, 3.75, 34.62], [-7.71, 0.39, 34.49], [-9.8, 2.32, 34.56], [-6.12, 1.88, 34.44], [-6.12, 5.61, 34.24], [-9.81, 6.02, 34.14], [-11.35, 0.05, 34.04], [-7.71, 4.12, 34.19], [-10.82, 6.46, 33.57], [-7.03, 5.01, 33.63], [-11.3, 5.91, 32.54], [-7.28, 5.31, 32.43], [-9.64, 3.89, 32.33], [-5.86, 0.17, 32.33], [-8.19, 1.72, 32.0], [-11.7, 2.2, 32.04], [-8.42, 1.19, 30.87], [-12.28, 2.76, 31.06], [-7.74, 0.2, 30.52], [-11.79, 3.82, 30.6], [-13.29, 2.25, 30.57], [-9.31, 1.65, 30.13], [-9.57, 5.56, 30.01], [-12.89, 6.64, 29.76], [-8.06, 3.99, 30.14], [-11.47, 0.77, 29.21], [-12.04, 7.14, 28.97], [-8.55, 4.97, 29.56], [-11.75, 6.5, 27.9], [-8.02, 5.38, 28.5], [-5.89, 4.05, 28.04], [-9.24, 0.02, 27.83], [-6.91, 1.55, 28.17], [-10.95, 1.96, 26.37], [-6.42, 1.01, 27.17], [-10.31, 2.77, 27.16], [-10.93, 3.51, 27.9], [-6.42, 7.21, 27.03], [-9.07, 2.71, 27.19], [-5.96, 1.78, 26.26]], "largest_force_eV_per_A": 0.137}, "notes_on_the_results": {"warnings": ["MgTiO₃'s bare levels, and so the dipole, are those of its partly filled plane, and may be far from a real surface's. So may the line-up, where the crystals hardly bond.", "The joined cell has rearranged, moving an atom of O in SrN₂O₆ by 1.8 Å, and another search could end elsewhere.", "In the joined cell, through much of the slab of SrN₂O₆, some distances between neighbours have changed by about 0.3 Å beyond any strain, so it may no longer have the structure that is named."]}, "run_times": ["structure search with the learned potential PET-MAD and D3 (390 atoms): 2,950 s on 16 vCPUs (AMD EPYC).", "r²SCAN+rVV10 potentials and edges of a bulk crystal in our DFT code, 2 runs (10 to 36 atoms): 5 to 6 s each on 16 vCPUs (AMD EPYC).", "HSE06 band edges of a bulk crystal in our DFT code (10 atoms): 7 s on 16 vCPUs (AMD EPYC).", "HSE06 band edges of a bulk crystal in our DFT code (36 atoms): 16 s on 60 vCPUs (AMD EPYC).", "r²SCAN+rVV10 relaxation of a slab in our DFT code, 3 runs (180 to 390 atoms): 136 to 3,410 s each on 16 vCPUs (AMD EPYC).", "r²SCAN+rVV10 single point of a slab in our DFT code (390 atoms): 431 s on 60 vCPUs (Intel Xeon).", "r²SCAN+rVV10 single point of a slab in our DFT code, 2 runs (180 to 210 atoms): 107 to 189 s each on 16 vCPUs (AMD EPYC)."]}